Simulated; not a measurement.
{"property": "local vibrational modes of a defect", "host": "bixbyite Sc₂O₃", "formula": "Sc2O3", "defect": "a vacancy of O paired with an interstitial H", "symbol": "v_O–H_i", "charge": "0", "space_group_of_the_host": "Ia-3", "series": ["Local modes of an interstitial H paired with another defect, in bixbyite Sc₂O₃", "Local modes of v_O–H_i in bixbyite Sc₂O₃, by charge", "Local modes of v_O–H_i(0) across hosts"], "method": "Every value is calculated by DFT, and not measured, in the plane-wave PAW program VASP 6.6.1, and is in the meta-GGA r²SCAN unless it's under another method's name. The cell has 80 sites, on the lattice of r²SCAN in our DFT code, with one mean-value k-point, a cutoff of 500 eV and the PAW files H_GW, O_GW_new and Sc_sv_GW. Each run began with a rough one in PBEsol. The form and spin that it starts from were the lowest at this charge in HSE06, in a search of many sites, shapes and spins in our DFT code, on an earlier build, in which this charge is stable for some Fermi levels. That leaves out states whose carrier spreads into the host's bands. Such a search misses a lower form in about 4% of cases. r²SCAN relaxed that start, and moved the light atom (H#1) by ±0.02 Å along three axes. The other force constants began as the perfect supercell's in r²SCAN, with guessed springs for new bonds. Those that a local mode needs were then calculated, by further moves along it, until at least 95% of it lay along calculated moves. That analysis is by our own code. To compare methods, the screened hybrid HSE06 and the GGAs PBEsol and RPBE were each set to relax the defect in that cell, and to move it there along the highest of those modes, up to three (only the highest of a degenerate set), allowing for a small change in their shape. All keep that one lattice. Each method's own would change its values. There is no dispersion term, spin–orbit coupling, temperature or zero-point expansion of the lattice.", "lab_check": "For modes of H, r²SCAN passed a check against 43 measured lines, mostly stretches, in Si, Ge, III–V and II–VI compounds and oxides. Taking the anharmonic fundamental where one is given, it was 3.3% off on average and 12% at worst, and its changes between defects in one host were 15% off, with the right sign in all 61 that were over 3%. Ten of those stretches have only a harmonic value, which was 5% too high on average. With the same anharmonic shifts, HSE06 was about 4% off (mostly too high), PBEsol 6% (mostly too low) and RPBE 3%. Over both H and heavier atoms, 45 isotope shifts were 4.6% off. Most of the measured lines were read in abstracts, reviews and tables, and no mode in a gap of the host's bands was among them.", "known_error": "In 95 defects in oxides, nitrides and other crystals with wide gaps, a cell of about twice this size changed local modes by 0.5% on average and 2.6% at most, but for one that relaxed otherwise. A 2×2×2 k-mesh changed those of about 120 defects by 0.2% on average and 3% at most. Harder PAW files at 950 eV changed 115 defects' modes by 0.5% on average and 7% at most. Moving every atom changed three defects' by at most 0.2%. A mode near a band's edge can count as local in one cell and not in another, and one can be missed if it's weakly localised, above all in a gap, or if it lies mostly on a displaced neighbour. Under 1,000 cm⁻¹ HSE06's values, which come from its forces, are now and then rough. ", "definitions": "A local mode here lies outside the perfect crystal's phonon bands (over 1% above their top, or in a gap and 2.5% clear of them), and has at least 30% of its kinetic energy on the light atoms and their neighbours. The defect's other atoms may have modes of their own, which are given apart, and only where they were calculated and lie over 2% above the bands. The point group is that of the atoms within about 3 Å of the defect, to 0.05 Å. Modes that it makes degenerate are given as one, at their mean, since the cell's shape and its k-points can split them, and can lower the point group too. Wavenumbers are harmonic unless they're called anharmonic, and are for each element's commonest isotope. Whether a mode shows in infrared absorption or Raman scattering isn't calculated. A light atom's force constants and own wavenumbers are with every other atom held, along its three principal axes, and aren't lines of a spectrum. Its quartiles are those of the wavenumbers among which its kinetic energy along that axis is shared once all atoms move. Inside the host's bands these are rough, since they rest mostly on the perfect crystal's force constants, and are no sharp lines. A small v is a vacancy.", "notes": ["In the search this charge was stable over less than 0.15 eV of Fermi levels in HSE06, so it may not occur in equilibrium.", "In the search the H simply filled the vacancy's site, so this is substitutional H."], "structure_in_r²SCAN": {"shape": "One H lies on a 4-fold site of O, with 4 Sc at 2.09 to 2.28 Å.", "point_group": "C1", "atoms_Å": {"H#1": "0.000 0.000 0.000", "Sc#2": "0.804 -1.211 -1.496", "Sc#3": "0.889 1.375 1.352", "Sc#4": "-1.291 1.327 -1.184", "Sc#5": "-1.653 -0.873 1.311"}, "largest_force_left_eV/Å": 0.009}, "electrons_in_r²SCAN": {"net_spin_μB": 1, "moments_in_the_atoms'_spheres_μB": {"Sc#2": 0.16, "Sc#5": 0.08}, "least_gap_within_one_spin_at_the_k_point_eV": 0.66, "energies_of_other_net_spins_above_it_unrelaxed_eV": {"3 μB": 4.65}}, "top_of_the_host's_phonon_bands_in_r²SCAN": "703 cm⁻¹, from the force constants of a perfect cell of 160 sites. Those lack the long-range field of the longest longitudinal optical waves, which may lie higher, or in a gap. Without that field a gap among the optical bands can also close, and a mode in it then isn't listed.", "local_modes": [{"r²SCAN_wavenumber_cm⁻¹": 1293, "degeneracy": 1, "lies": "84% above the host's phonon bands", "shares_of_its_kinetic_energy": {"H#1": 0.99}, "moves_for_a_longest_of_1": {"H#1": "-0.18 0.58 0.80"}, "changes_of_bonds_with_those_moves": {"H#1–Sc#2": 0.98, "H#1–Sc#3": -0.81, "H#1–Sc#5": -0.37}, "direction_of_H#1's_move": "14° from a ⟨110⟩ direction", "isotopes_in_r²SCAN": [{"change": "D in place of H at H#1", "wavenumber_cm⁻¹": 921, "shift_cm⁻¹": -372.0, "ratio_of_H's_to_D's": 1.404}], "by_method_cm⁻¹": {"r²SCAN": 1293, "HSE06": 1327, "PBEsol": 1194, "RPBE": 1274}, "methods'_range_as_%_of_their_mean": 10.5}, {"r²SCAN_wavenumber_cm⁻¹": 997, "degeneracy": 1, "lies": "42% above the host's phonon bands", "shares_of_its_kinetic_energy": {"H#1": 0.96}, "moves_for_a_longest_of_1": {"H#1": "0.68 -0.51 0.52"}, "changes_of_bonds_with_those_moves": {"H#1–Sc#2": -0.19, "H#1–Sc#3": -0.29, "H#1–Sc#4": 0.99}, "direction_of_H#1's_move": "8° from a ⟨111⟩ direction", "isotopes_in_r²SCAN": [{"change": "D in place of H at H#1", "wavenumber_cm⁻¹": 726, "shift_cm⁻¹": -271.1, "ratio_of_H's_to_D's": 1.373}], "by_method_cm⁻¹": {"r²SCAN": 997, "HSE06": 1006, "PBEsol": 965, "RPBE": 986}, "methods'_range_as_%_of_their_mean": 4.1}], "light_atoms_in_r²SCAN": [{"atom": "H#1", "neighbours_Å": {"Sc#2": 2.086, "Sc#3": 2.124, "Sc#4": 2.197, "Sc#5": 2.284}, "principal_axes": [{"axis": "-0.18 0.58 0.80", "force_constant_eV/Å²": 6.13, "own_wavenumber_cm⁻¹": 1286, "quartiles_cm⁻¹": [1290, 1290, 1290]}, {"axis": "-0.68 0.51 -0.52", "force_constant_eV/Å²": 3.59, "own_wavenumber_cm⁻¹": 984, "quartiles_cm⁻¹": [1000, 1000, 1000]}, {"axis": "0.71 0.64 -0.30", "force_constant_eV/Å²": 1.64, "own_wavenumber_cm⁻¹": 664, "quartiles_cm⁻¹": [660, 680, 690]}], "harmonic_zero_point_energy_saved_by_D_meV": 53}], "bonds_by_method_Å": {"mean from H#1 to Sc#2 and Sc#3": {"r²SCAN": 2.105, "HSE06": 2.097, "PBEsol": 2.148, "RPBE": 2.108}}, "host_crystal": {"primitive_cell_Å": ["4.9169 4.9169 4.9169", "4.9169 -4.9169 -4.9169", "-4.9169 4.9169 -4.9169"], "supercell_matrices": {"80 sites": [[1, 0, 1], [0, 1, 1], [-1, -1, 0]]}}, "run_times": ["r²SCAN relaxation, force constants and local modes, in VASP, in the small cell (80 atoms): 3,938 s on 16 vCPUs (Intel Xeon).", "HSE06 relaxation and displacements, in VASP, in the small cell (80 atoms): 4,997 s on 32 vCPUs (Intel Xeon).", "PBEsol relaxation and displacements, in VASP, in the small cell (80 atoms): 1,620 s on 16 vCPUs (Intel Xeon).", "RPBE relaxation and displacements, in VASP, in the small cell (80 atoms): 1,702 s on 16 vCPUs (AMD EPYC).", "r²SCAN single point at another spin, in VASP, in the small cell (80 atoms): 304 s on 16 vCPUs (AMD EPYC)."]}